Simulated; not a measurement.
{"formula": "Ba7Pd(BO3)6", "space_group": "R-3", "property": "effective masses", "method": {"name": "r²SCAN without spin–orbit coupling or phonons, as the bare bands' conductivity masses, averaged over each edge's carriers at 300 K", "program": "The DFT code and BoltzTraP2 26.3.1"}, "notes": ["A carrier's mass is the harmonic mean over directions.", "The distance to the next band is the least at one k-point, among the states within 0.1 eV of the edge.", "A density-of-states mass gives the effective density of states at 300 K, and can lie under the conductivity mass where a band isn't parabolic.", "Values are capped at 50 mₑ. A heavier mass is only rough, and the interpolation's noise can make it far too light.", "Coordinates of k are in the reciprocal axes of the conventional cell.", "The remaining notes are on the crystal's structure and ground state.", "In our tests on compounds of Rh, Ir, Pd, Pt or Au with oxygen or a halogen, the gap in r²SCAN was typically 30 to 50% narrower than HSE06's, which may itself be too wide."], "caution": "Some of these results are doubtful; see the notes after them.", "values": {"electron_mass_mₑ": "over 50", "electron_masses_by_direction_mₑ": {"in the ab plane": "over 50", "along c": "over 50"}, "electron_density_of_states_mass_mₑ": 30, "effective_density_of_conduction_states_at_300_K_per_cm3": 4.1e+21, "conduction_bottom_at": "near k = (0.7, −0.45, 0.27)", "distance_to_the_next_conduction_band_eV": 0.0, "hole_mass_mₑ": 8.9, "hole_masses_by_direction_mₑ": {"in the ab plane": 11, "along c": 6.6}, "hole_density_of_states_mass_mₑ": 14, "effective_density_of_valence_states_at_300_K_per_cm3": 1.3e+21, "valence_top_at": "near k = (0, 0.47, 0.13)", "distance_to_the_next_valence_band_eV": 0.0}, "structure": {"cell": {"a": 13.068, "c": 9.537}, "sites": [["Ba", "3a", 0, 0, 0], ["Ba", "18f", 0.0365, 0.4678, 0.2994], ["Pd", "3b", 0, 0, 0.5], ["B", "18f", 0.057, 0.1881, 0.2545], ["O", "18f", 0.0096, 0.254, 0.2056], ["O", "18f", 0.0278, 0.1485, 0.3949], ["O", "18f", 0.0345, 0.866, 0.179]], "relaxed_in": "r²SCAN", "starting_structure": "a guess, made by putting other elements into another crystal's structure, and relaxing or resizing it with learned potentials"}, "ground_state": {"method": "r²SCAN", "program": "dft", "energy_above_hull_meV_per_atom": 0, "magnetic_order": "none"}, "notes_on_the_results": {"notes": ["The conduction band comes within 0.02 eV of its bottom at a point near k = (0, 0.47, 0.13) too.", "Electrons, whose edge lies at a point near k = (0.7, −0.45, 0.27): 80 mₑ in the ab plane and 94 along c, with a harmonic mean of 84. Their band comes within 0.02 eV of that edge at a point near k = (0, 0.47, 0.13), where the gap counts as direct. Their density-of-states mass, with all bands and valleys, is 29.9 mₑ. At the edge's own wavevector, the next band lies 0.04 eV higher. Among the states within 0.1 eV of the edge, that vertical distance falls to zero."], "on_the_method": {"known_error": "We have no test on bands as narrow as its electrons' and holes', whose masses depend strongly on the functional, and whose real carriers often hop as small polarons."}}, "run_times": {"this_property": ["r²SCAN single point with band energies, 5 runs (32 atoms, 3×3×3 k-mesh): from 13 s (bands at 23 k-points) to 51 s (bands at 320 k-points) on 16 vCPUs (AMD EPYC), summing to 3.0 min.", "r²SCAN single point with band energies (32 atoms, 3×3×3 k-mesh, bands at 2 k-points): 17 s on 4 vCPUs (AMD EPYC).", "BoltzTraP2, band interpolation and Boltzmann transport (32 atoms, 8 bands, 296 irreducible k-points): 4 s on 4 vCPUs (Intel Xeon).", "Together these used 50 vCPU-minutes."]}}